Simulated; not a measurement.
{"material": "Pnma SrRuO₃(010) on P-4m2 AlGaAs₂(001) [zincblende (100)]", "family": "metals on semiconductors and insulators", "design": {"substrate": "AlGaAs2", "film": "SrRuO3", "fit": 1}, "method": "One abrupt interface between two stoichiometric slabs in vacuum, at 0 K, with the film strained to the substrate. Indices are on the axes of each space group's standard setting. Each crystal was relaxed beforehand in r²SCAN+rVV10 in VASP. The learned potential PET-MAD ranked its faces and endings, and with D3 chose the arrangement, and but for magnetic metals and some other magnets set the film's thinning and inner displacements and each slab's far face, which DFT holds as they are. r²SCAN+rVV10 in our DFT code (PAW, 480 eV, dipole correction) relaxed up to 6 Å on each side of the interface, and the same atoms of each slab alone, for up to three pairs of endings. The values are those of the pair with the highest work of separation less the cost of its two cuts, which is the potential's less what the bare slabs gain in DFT. Band edges are those of the unstrained bulk crystals in HSE06, plus any spin–orbit shift from r²SCAN in VASP, lined up by the atoms' potentials in each slab's middle, and followed to the interface along any field there.", "check_against_measurements": {"summary": "The barriers were compared with published measurements on 249 pairs, whatever face was measured and with a pair's two barriers related by its measured gap, and were 0.45 eV off for electrons and 0.53 for holes (root mean square), with the largest misses on wide gaps. Their differences between two substrates under one metal beat predicting none, though for electrons only narrowly without the gaps of over 5 eV, but those between two metals on one substrate didn't: they were 0.44 eV off against 0.38, though 70% of those measured at 0.2 eV or more had the right sign. The works were compared with those of 62 pairs, mostly from liquid drops on ceramics or glass and then raised by 28% (the median by which the solid metals' calculated surface energies exceed their liquids' measured surface tensions), and were 0.76 J/m² too high on average, most of all on nitrides, SiC and diamond, and their differences were worse than predicting none (1.04 against 0.54 J/m²). The dipole is unchecked. Where two metals' barriers were calculated to differ by 0.65 eV or more, the measured difference was typically a third of that, so a ranking of metals is the calculation's, and may not hold in real contacts. The 25 electron barriers that were calculated at 0.6 eV or less, with 1.5 eV or more for holes, were 0.5 eV too low on average. About a fifth of the library was added after this comparison: most of its magnets, ordered alloys and semimetals, every crystal of over 24 atoms, and those with Pr, Nd or a noble gas. Eleven electron barriers with those metals, seven of them Cr's, were then 0.77 eV off, or 0.43 without Cr on BN, which was 2.2 eV too low. Three more were stopped unfinished.", "properties": {"electron barrier": {"bar": "missed, with an error in a change of substrate of 0.63 eV, against a bar of 0.40 and 1.31 for predicting no change", "least_change_taken_as_resolved": "0.65 eV"}, "hole barrier": {"bar": "missed, with an error in a change of substrate of 0.80 eV, against a bar of 0.40 and 1.71 for predicting no change", "least_change_taken_as_resolved": "0.8 eV"}}, "failed": {"a barrier's change between two metals on one substrate": "an error of 0.44 eV, against a bar of 0.40 and 0.38 for predicting no change", "work of separation": "an error in a change of 1.04 J/m², against a bar of 0.45 and 0.54 for predicting no change"}}, "warnings": ["Under this face, AlGaAs₂'s ordered cell has planes with unlike shares of Ga and Al, where a random alloy's are alike. So its bare levels and the values belong to this ordering and ending, and needn't be the alloy's.", "AlGaAs₂ is a small ordered cell, which stands for a crystal whose mixed atoms are usually disordered. Its gap and band edges may differ from a random one's by a few tenths of an eV.", "Nothing tests how far the two crystals would react in time, or whether this interface could be grown. Other faces, endings or oxygen contents can give very different values."], "caution": "Some of these results are doubtful; see the notes after them.", "substrate": {"formula": "AlGaAs2", "space_group": "P-4m2", "lattice_lengths_A": [3.996, 3.996, 5.672], "face": "(001)", "cells_in_the_ending": 2, "outer_planes_before_relaxing": "Ga, As₂ at 1.4 Å, Al₂ at 2.8 Å", "on_the_relaxed_bare_face": "each element's outermost atom lies at a depth of 0.0 Å for Ga, 0.1 Å for As and 1.6 Å for Al", "hse06_gap_eV": 1.75, "r2scan_rvv10_gap_without_spin_orbit_coupling_eV": 1.46, "spin_orbit_coupling_included": true, "bare_ionisation_energy_eV": 5.21, "bare_electron_affinity_eV": 3.46}, "film": {"formula": "SrRuO3", "space_group": "Pnma", "lattice_lengths_A": [5.531, 7.848, 5.568], "face": "(010)", "cells_in_the_ending": 1, "outer_planes_before_relaxing": "Ru₂O₂, O₂ at 0.5 Å, Sr₂O₂ at 2.2 Å", "on_the_relaxed_bare_face": "each element's outermost atom lies at a depth of 0.0 Å for O, 0.3 Å for Ru and 2.0 Å for Sr", "note": "The lattice lengths are the unstrained crystal's, and the bare levels the strained film's.", "bare_work_function_eV": 4.91}, "fit": "1 cell of SrRuO₃(010) on 2 of AlGaAs₂(001), with [001] along [110], in 31.9 Å² and 62 atoms; the film is strained by +2.2% and +1.5% in the plane and −2.0% along its normal", "values": {"electron_barrier_eV": 0.93, "hole_barrier_eV": 0.82, "work_of_separation_J_per_m2": 1.96, "shortest_distance_across_A": 1.83, "interface_dipole_eV": 0.52}, "standard_errors": {}, "definitions": {"electron_barrier_eV": "The substrate's conduction edge less the Fermi level.", "hole_barrier_eV": "The Fermi level less the substrate's valence edge.", "work_of_separation_J_per_m2": "The energy to part the interface into two relaxed slabs, with the film still strained.", "shortest_distance_across_A": "The shortest distance between an atom of the substrate and one of the film.", "interface_dipole_eV": "How far joining raises the film's levels against the substrate's, from where a common vacuum level puts them."}, "search": ["the learned potential PET-MAD, with D3's dispersion, relaxed 32 placings of 2 pairs of endings, and has a work of separation of 1.79 J/m² for this one", "AlGaAs₂(001) is made neutral by a partly filled outer plane, and ends, before relaxing and in 2 cells of its face, in Ga, As₂ at 1.4 Å, Al₂ at 2.8 Å", "SrRuO₃ ends, before relaxing and in one cell of its face, in Ru₂O₂, O₂ at 0.5 Å, Sr₂O₂ at 2.2 Å", "AlGaAs₂'s indices are on its ordered cell's axes, and its (001) is the (100) face of its parent zincblende", "in the search, ferromagnetic SrRuO₃ kept its bulk's structure throughout"], "other_endings": ["in the same DFT with SrRuO₃ ending in Sr₂O₂, Ru₂O₂ at 1.8 Å, O₂ at 2.2 Å, which ranks 0.76 J/m² behind: electron barrier 1.58 eV, hole barrier 0.17 eV, dipole −2.77 eV and work of separation 1.12 J/m², with a bare work function of 2.27 eV for SrRuO₃ and O–Ga nearest across (its joined cell's furthest atom, of Ga, moved 0.72 Å; less sure, for a rearranged bare slab)"], "bonding": "shortest distance across 1.83 Å (O–Ga, the film's atom first); contacts within 1.17 times their covalent radii and 0.7 Å of both atoms' shortest: O–Ga 3.1 per nm² at 1.83 Å, Ru–As 6.3 per nm² at 2.57–2.58 Å", "structure": {"cell_A": [[3.996, 3.996, 0.0], [-3.996, 3.996, 0.0], [0.0, 0.0, 46.08]], "symbols": "Ga As As Al Al As As Ga Ga As As Al Al As As Ga Ga As As Al Al As As Ga Ga As As Al Al As As Ga Sr Sr O O O O Ru Ru O O Sr Sr O O O O Ru Ru O O Sr Sr O O O O Ru Ru O O", "substrate_atoms": 32, "positions_from_the_learned_potential_A": [[4.0, 4.0, 6.96], [0.0, 5.71, 7.01], [-0.0, 2.28, 7.0], [-2.0, 5.99, 8.5], [2.0, 5.99, 8.5], [2.0, 3.99, 9.94], [-2.0, 3.99, 9.94], [0.0, 0.0, 11.35], [0.0, 4.0, 11.35], [0.0, 5.99, 12.77], [0.0, 2.0, 12.77], [2.0, 2.0, 14.19], [-2.0, 2.0, 14.19], [2.0, 4.0, 15.6], [-2.0, 4.0, 15.6], [0.0, 0.0, 17.02], [0.0, 4.0, 17.02], [0.0, 5.99, 18.44], [0.0, 2.0, 18.44], [2.0, 2.0, 19.86], [-2.0, 2.0, 19.86], [2.0, 4.0, 21.27], [-2.0, 4.0, 21.27], [-0.0, 0.01, 22.71], [-0.0, 3.99, 22.68], [-0.02, 5.97, 24.1], [0.02, 2.02, 24.12], [-1.98, 5.99, 25.57], [1.98, 6.0, 25.5], [2.31, 4.04, 26.94], [-2.32, 3.96, 26.95], [-0.0, 3.88, 27.41], [-0.09, 2.09, 39.12], [-0.06, 6.12, 39.12], [-1.75, 4.22, 39.12], [1.8, 3.78, 39.12], [1.78, 6.01, 37.42], [0.01, 0.25, 37.42], [2.01, 4.01, 37.2], [-1.98, 4.01, 37.2], [-1.75, 6.01, 36.98], [0.01, 3.78, 36.98], [0.12, 1.94, 35.28], [0.09, 5.91, 35.28], [-2.22, 3.81, 35.28], [2.22, 4.25, 35.28], [0.01, 3.78, 33.58], [-1.75, 6.01, 33.58], [-1.98, 4.01, 33.36], [2.01, 4.01, 33.36], [0.01, 0.25, 33.14], [1.78, 6.01, 33.14], [-0.09, 2.09, 31.43], [-0.06, 6.12, 31.43], [-1.75, 4.22, 31.43], [1.8, 3.78, 31.43], [1.78, 6.01, 29.73], [0.01, 0.25, 29.73], [2.01, 4.01, 29.51], [-1.98, 4.01, 29.51], [-1.75, 6.01, 29.29], [0.01, 3.78, 29.29]], "relaxed_positions_A": [[4.0, 4.0, 6.96], [0.0, 5.71, 7.01], [-0.0, 2.28, 7.0], [-2.0, 5.99, 8.5], [2.0, 5.99, 8.5], [2.0, 3.99, 9.94], [-2.0, 3.99, 9.94], [0.0, 0.0, 11.35], [0.0, 4.0, 11.35], [0.0, 5.99, 12.77], [0.0, 2.0, 12.77], [2.0, 2.0, 14.19], [-2.0, 2.0, 14.19], [2.0, 4.0, 15.6], [-2.0, 4.0, 15.6], [0.0, 0.0, 17.02], [0.0, 4.0, 17.02], [0.0, 5.99, 18.44], [0.0, 2.0, 18.44], [2.0, 2.0, 19.86], [-2.0, 2.0, 19.86], [2.0, 4.0, 21.27], [-2.0, 4.0, 21.27], [-0.0, 0.0, 22.71], [0.0, 4.0, 22.67], [-0.01, 5.97, 24.1], [0.01, 2.03, 24.11], [-1.99, 6.0, 25.55], [1.99, 6.0, 25.52], [2.31, 4.02, 26.94], [-2.31, 3.99, 26.95], [-0.0, 3.96, 27.46], [-0.09, 2.08, 39.16], [-0.06, 6.1, 39.16], [-1.75, 4.2, 39.16], [1.81, 3.76, 39.16], [1.78, 6.0, 37.46], [0.02, 0.23, 37.46], [2.01, 4.0, 37.24], [-1.98, 4.0, 37.24], [-1.75, 5.99, 37.02], [0.02, 3.76, 37.02], [0.12, 1.92, 35.32], [0.09, 5.89, 35.32], [-2.22, 3.79, 35.32], [2.22, 4.23, 35.32], [0.02, 3.82, 33.66], [-1.79, 5.99, 33.61], [-1.98, 3.98, 33.38], [2.02, 4.0, 33.38], [0.02, 0.19, 33.11], [1.82, 5.99, 33.19], [-0.07, 2.1, 31.38], [-0.02, 6.01, 31.4], [-1.64, 4.13, 31.48], [1.71, 3.83, 31.48], [1.88, 6.01, 29.72], [0.01, 0.13, 29.79], [2.11, 3.98, 29.51], [-2.09, 4.01, 29.52], [-1.83, 5.99, 29.49], [0.01, 3.83, 29.28]], "largest_force_eV_per_A": 0.043}, "notes_on_the_results": {"known_limit": "Against measurements of liquid metals on crystals with a gap, this method's works of separation did worse than predicting no change. They are those of ideal, clean faces, and can be many times the measured ones, above all on diamond, SiC and nitrides. ", "warnings": ["AlGaAs₂'s bare levels, and so the dipole, are those of its partly filled plane, and may be far from a real surface's. So may the line-up, where the crystals hardly bond.", "Alone, the slab of AlGaAs₂ has rearranged, moving an atom of Ga by 1.2 Å, much as in the joined cell. Its bare levels are that slab's, and the work is measured against it."]}, "run_times": ["structure search with the learned potential PET-MAD and D3 (62 atoms): 166 s on 16 vCPUs (AMD EPYC).", "r²SCAN+rVV10 potentials and edges of a bulk crystal in our DFT code (4 atoms): 7 s on 16 vCPUs (Intel Xeon).", "HSE06 band edges of a bulk crystal in our DFT code (4 atoms): 9 s on 16 vCPUs (AMD EPYC).", "r²SCAN+rVV10 relaxation of a slab in our DFT code, 5 runs (30 to 62 atoms): 64 to 1,212 s each on 16 vCPUs (AMD EPYC, Intel Xeon).", "r²SCAN+rVV10 single point of a slab in our DFT code, 5 runs (30 to 62 atoms): 43 to 239 s each on 16 vCPUs (AMD EPYC)."]}